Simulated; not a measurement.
{"subject": "Segregation of Ru to the Σ3 (111)[1-10] symmetric tilt boundary of Rh (fcc)", "series": ["Guests at the Σ3 (111)[1-10] symmetric tilt boundary of Rh (fcc), in which the guest changes", "Ru at the grain boundaries of Rh (fcc), in which the boundary changes", "Ru at the Σ3 (111)[1-10] symmetric tilt boundary of fcc metals, in which the host changes"], "method": "Plane-wave PAW r²SCAN, at a cutoff of 450 eV, with no spin–orbit coupling, zero-point energy or entropy. The periodic cell has 144 sites and one guest for every 0.75 nm² of the boundary, 9.3 Å from its images. Its size is fixed, and its second boundary, whose atoms are held, is 13.2 Å away. The learned potential PET-MAD proposed forms at the boundary from 15 starts. r²SCAN relaxed 2 of those forms, mostly the likeliest to be lowest. The perfect crystal, in a cell of 108 sites, was searched likewise. The starts had the guest both on sites and in holes, and an atom that it replaces goes to the perfect crystal. A guest beside a vacancy wasn't tried, and a large one may lie lower there. Relaxations ran to 0.015 eV/Å, looser than the program's default, on 6 k-points with a Gaussian smearing of 0.25 eV. Each energy is a single point on 30 k-points, at a smearing of 0.15 eV, with a search for lower electronic states, extrapolated to no smearing. In those the program solves a few k-points and interpolates to the rest, which isn't its default, and the search's trials take a coarser mesh. The other cells' meshes are about as dense. The other methods are such single points on r²SCAN's lowest structures, scaled to their own volume of Rh: PBEsol (360 eV, lengths × 0.9943) and RPBE (360 eV, lengths × 1.0142). Neighbours are an element's atoms up to 1.25 times as far as its nearest. A segregation energy is a form's energy less that of the guest's lowest form in the perfect crystal, so a negative one means that the boundary binds it. Whether the guest would dissolve or precipitate isn't tested.", "known_errors": "In our tests on 14 cases in metals, twice the area moved the lowest segregation energy by 0.04 eV on average (6% of the mean size, and at most 0.20 eV), and the change in the work of separation by 0.05 eV on average (5% of the mean size, and at most 0.39 eV). Harder searches on other potentials found a form over 0.05 eV lower, in the bulk or at the boundary, in none of 40 random cases, and on the faces in 1 of 40.", "lab_check": "This sort missed its lab check, of segregation energies in metals. Differences between guests' enthalpies in one metal were off by 0.43 eV, or 139% of their measured size. The median of three of our higher-energy boundaries stood for a polycrystal. Ours is the lowest site's energy at 0 K, while a measurement is made hot, and averages over many sites.", "clean_boundary": {"method": "r²SCAN", "crystal": "fcc", "sigma": 3, "disorientation_deg": 60.0, "energy_J_m2": 0.133, "excess_volume_A": 0.0, "work_of_separation_J_m2": 4.39, "roomiest_hole_radius_A": 1.9, "roomiest_hole_radius_in_the_bulk_A": 1.9, "repeat_in_coincidence_cells": 1, "found_by": "A search of 3,485 trials on interatomic potentials, ranked by the learned PET-MAD, varied the grains' slide, the boundary's number of atoms and its repeat, at the crystal's composition. r²SCAN relaxed the lowest candidates, and this is the lowest of those that ended soundly, or the simplest that ties with it."}, "in_the_perfect_crystal": [{"form": "in place of Rh", "r²SCAN": {"site_without_the_guest": {"neighbours": "12 Rh at a mean 2.69 Å", "Voronoi_volume_A3": 13.7}, "guest_to_neighbours_A": {"Rh": [2.67, 2.67, 2.67, 2.67, 2.67, 2.67, 2.67, 2.67, 2.67, 2.67, 2.67, 2.67]}, "guest_Voronoi_volume_A3": 13.5, "largest_move_of_the_host_A": 0.01, "guest_Bader_charge_e": 0.25, "guest_Hirshfeld_moment_muB": 0.0}, "PBEsol": {"guest_Hirshfeld_moment_muB": 0.0}, "RPBE": {"guest_Hirshfeld_moment_muB": 0.0}}], "at_the_boundary": [{"form": "in place of Rh, on the plane", "such_places_per_nm2": 15.99, "r²SCAN": {"site_without_the_guest": {"neighbours": "12 Rh at a mean 2.69 Å", "Voronoi_volume_A3": 13.8}, "guest_to_neighbours_A": {"Rh": [2.67, 2.67, 2.67, 2.67, 2.67, 2.67, 2.68, 2.68, 2.68, 2.68, 2.68, 2.68]}, "guest_Voronoi_volume_A3": 13.5, "largest_move_of_the_host_A": 0.03, "guest_Bader_charge_e": 0.23, "guest_Hirshfeld_moment_muB": 0.0, "segregation_energy_eV": -0.03}, "PBEsol": {"guest_Hirshfeld_moment_muB": 0.0}, "RPBE": {"guest_Hirshfeld_moment_muB": 0.0}}, {"form": "in place of Rh, 2.2 Å from the plane", "such_places_per_nm2": 31.98, "r²SCAN": {"site_without_the_guest": {"neighbours": "12 Rh at a mean 2.69 Å", "Voronoi_volume_A3": 13.7}, "guest_to_neighbours_A": {"Rh": [2.67, 2.67, 2.67, 2.67, 2.67, 2.67, 2.67, 2.67, 2.67, 2.68, 2.68, 2.68]}, "guest_Voronoi_volume_A3": 13.5, "largest_move_of_the_host_A": 0.03, "guest_Bader_charge_e": 0.25, "guest_Hirshfeld_moment_muB": 0.0, "segregation_energy_eV": -0.02}}], "lowest_form": {"segregation_energy_eV": {"r²SCAN": -0.03, "PBEsol": -0.02, "RPBE": -0.02}, "agreement": "In r²SCAN, PBEsol and RPBE the value is within 0.05 eV of zero."}, "cohesion": {"method": "The cell is parted at the weakest cut that was found for the clean boundary (others may be as weak) by 13 Å of vacuum, with a dipole correction, and relaxed. The change in the work of separation is the guest's energy on the faces less that in its lowest form at the boundary (Rice and Wang's measure), so a positive one strengthens it and a negative one embrittles it. This is ideal brittle parting, with no plasticity, and it matters only as far as the guest gathers there. r²SCAN relaxed 2 of the potential's forms on the faces.", "lab_check": "This sort passed its lab check, of the sign of a guest's effect on cohesion in metals. Most of those measurements are loose, and the size of the change is unchecked.", "doubts": ["Some of these results are doubtful; see the notes after them."], "with_the_guest_in_its_lowest_form_on_or_just_under_either_face": {"form": "in place of Rh, 2.1 Å beneath the outermost plane of a face", "r²SCAN": {"site_without_the_guest": {"neighbours": "12 Rh at a mean 2.68 Å", "Voronoi_volume_A3": 13.5}, "guest_to_neighbours_A": {"Rh": [2.62, 2.62, 2.62, 2.67, 2.67, 2.67, 2.67, 2.67, 2.67, 2.68, 2.68, 2.68]}, "guest_Voronoi_volume_A3": 13.3, "largest_move_of_the_host_A": 0.02, "guest_Bader_charge_e": 0.3, "guest_Hirshfeld_moment_muB": 0.04, "change_in_work_function_eV": -0.02, "segregation_energy_eV": -0.09}, "PBEsol": {"guest_Hirshfeld_moment_muB": 0.0}, "RPBE": {"guest_Hirshfeld_moment_muB": 0.0}, "change_in_work_of_separation_eV_per_guest": {"r²SCAN": -0.07, "PBEsol": -0.07, "RPBE": -0.07}, "at_this_coverage": {"r²SCAN": {"J_m2": -0.01, "percent_of_the_clean_work": -0.3}}, "agreement": "The methods agree on the sign. In r²SCAN, PBEsol and RPBE it lowers the work of separation of the boundary. They span 0.00 eV, or 0% of the largest."}, "with_the_guest_left_where_that_cut_finds_it": {"form": "in place of Rh, in the outermost plane of a face", "r²SCAN": {"site_without_the_guest": {"neighbours": "9 Rh at a mean 2.68 Å"}, "guest_to_neighbours_A": {"Rh": [2.59, 2.59, 2.59, 2.67, 2.67, 2.67, 2.67, 2.67, 2.67]}, "largest_move_of_the_host_A": 0.03, "guest_Bader_charge_e": 0.18, "guest_Hirshfeld_moment_muB": 0.25, "change_in_work_function_eV": 0.01, "segregation_energy_eV": 0.29}, "PBEsol": {"guest_Hirshfeld_moment_muB": 0.0}, "RPBE": {"guest_Hirshfeld_moment_muB": 0.0}, "change_in_work_of_separation_eV_per_guest": {"r²SCAN": 0.32, "PBEsol": 0.3, "RPBE": 0.3}, "at_this_coverage": {"r²SCAN": {"J_m2": 0.07, "percent_of_the_clean_work": 1.6}}, "agreement": "The methods agree on the sign. In r²SCAN, PBEsol and RPBE it raises the work of this parting, which isn't the easiest. They span 0.02 eV, or 6% of the largest."}, "notes_on_the_results": {"doubts": ["In r²SCAN, on the faces, the cell without the guest is magnetic, which may be an artefact."]}}, "structure": {"about": "The lowest form at the boundary, relaxed in r²SCAN, in Å, from the guest outwards. The boundary is normal to z.", "cell": [[8.062, 4.655, 0.0], [-8.062, 4.655, 0.0], [0.0, 0.0, 26.337]], "atoms": "Ru 0.00 0.00 0.00; Rh 0.00 -1.54 2.18; Rh -1.33 0.77 2.18; Rh 0.00 -1.54 -2.18; Rh -1.33 0.77 -2.18; Rh 1.34 0.77 2.18; Rh 1.34 0.77 -2.18; Rh -1.34 -2.32 0.00; Rh -2.68 0.00 0.00; Rh 1.34 -2.32 0.00; Rh -1.34 2.32 0.00; Rh 1.34 2.32 0.00; Rh 2.68 0.00 0.00; Rh -2.69 -1.55 2.20; Rh -2.69 -1.55 -2.20; Rh 2.69 -1.55 -2.20; Rh 0.00 3.11 -2.20; Rh 2.70 -1.55 2.20; Rh 0.00 3.11 2.20; Rh -1.34 -0.77 -4.38; Rh -1.34 -0.78 4.38; Rh 0.00 1.55 4.38; Rh 0.00 1.55 -4.38; Rh 1.35 -0.77 -4.38; Rh 1.35 -0.78 4.38; Rh 0.00 -4.65 0.00; Rh -4.03 2.33 0.00; Rh -1.34 -3.88 2.20; Rh -4.03 0.78 2.20; Rh -1.34 -3.88 -2.20; Rh -4.03 0.78 -2.20; Rh -4.03 -2.33 0.00; Rh -2.68 3.10 2.20; Rh 1.35 -3.88 2.20; Rh -2.68 3.10 -2.20; Rh 1.35 -3.88 -2.20; Rh 4.03 0.78 -2.20; Rh 4.03 0.78 2.20; Rh -5.37 0.00 0.00; Rh 5.38 0.00 0.00; Rh -2.69 1.55 4.39; Rh -2.69 1.55 -4.39; Rh 0.00 -3.10 4.39; Rh 0.00 -3.11 -4.39; Rh 2.69 1.55 -4.39; Rh 2.69 1.55 4.39; Rh -4.03 -0.77 -4.39; Rh -4.03 -0.77 4.39; Rh -2.68 -3.10 -4.39; Rh -2.68 -3.10 4.39; Rh -1.34 3.88 4.39; Rh -1.34 3.88 -4.39; Rh 4.03 -0.77 -4.39; Rh 4.03 -0.77 4.39; Rh -5.37 -1.55 2.20; Rh -5.37 -1.55 -2.20; Rh 0.00 0.00 6.58; Rh 0.00 0.00 -6.58; Rh -5.37 1.55 -4.39; Rh -5.37 1.55 4.39; Rh -1.34 2.33 6.58; Rh -2.68 0.00 6.58; Rh 1.34 2.32 -6.58; Rh -2.69 0.00 -6.58; Rh -1.34 2.33 -6.58; Rh 1.35 2.33 6.58; Rh -1.34 -2.33 6.58; Rh 2.69 0.00 -6.58; Rh -1.34 -2.33 -6.58; Rh 2.69 0.00 6.58; Rh 1.34 -2.33 6.58; Rh 1.34 -2.33 -6.58; Rh -6.72 -0.78 -4.39; Rh -6.72 -0.78 4.39; Rh -4.03 -2.33 6.59; Rh 0.00 4.65 -6.59; Rh 0.00 4.65 6.59; Rh -4.03 -2.33 -6.59; Rh 4.03 -2.33 6.59; Rh -4.03 2.33 -6.59; Rh -5.37 0.00 6.58; Rh -5.37 0.00 -6.58; Rh 5.38 0.00 -6.58; Rh 5.38 0.00 6.58; Rh 1.34 0.77 8.78; Rh 1.34 0.77 -8.78; Rh -1.34 0.77 -8.78; Rh -1.34 0.77 8.78; Rh 0.00 -1.55 8.78; Rh 0.00 -1.56 -8.78; Rh 0.00 3.10 -8.78; Rh 0.00 3.10 8.78; Rh -2.69 -1.56 8.78; Rh 2.69 -1.56 -8.78; Rh 2.69 -1.56 8.78; Rh -2.69 -1.56 -8.78; Rh 2.69 3.10 -8.78; Rh -2.69 3.10 8.78; Rh 2.69 3.10 8.78; Rh -2.69 3.10 -8.78; Rh -4.03 0.77 8.78; Rh 4.03 0.77 -8.78; Rh -4.03 0.77 -8.78; Rh 4.03 0.77 8.78; Rh 0.00 1.54 10.97; Rh 0.00 1.54 -10.97; Rh 1.34 -0.78 10.97; Rh 1.34 -0.78 -10.97; Rh -1.35 -0.78 -10.97; Rh -1.35 -0.78 10.97; Rh 6.72 0.77 -8.78; Rh -6.72 0.77 8.78; Rh 6.72 0.77 8.78; Rh -6.72 0.77 -8.78; Rh 2.68 1.54 10.97; Rh 2.69 1.54 -10.97; Rh -2.69 1.54 10.97; Rh -2.69 1.54 -10.97; Rh 0.00 -3.11 10.97; Rh 0.00 -3.11 -10.97; Rh 1.34 3.87 10.97; Rh 1.34 3.87 -10.97; Rh -1.35 3.87 -10.97; Rh -1.35 3.87 10.97; Rh 4.03 -0.78 10.97; Rh 4.03 -0.78 -10.97; Rh -4.03 -0.78 -10.97; Rh -4.03 -0.78 10.97; Rh 5.37 1.54 10.97; Rh 5.37 1.54 -10.97; Rh -5.38 1.54 -10.97; Rh -5.38 1.54 10.97; Rh 0.00 -0.01 -13.17; Rh 1.34 2.32 -13.17; Rh -1.35 2.32 -13.17; Rh 2.68 -0.01 -13.17; Rh -2.69 -0.01 -13.17; Rh 1.34 -2.34 -13.17; Rh -1.35 -2.34 -13.17; Rh 0.00 4.64 -13.17; Rh 4.03 2.32 -13.17; Rh -4.04 2.32 -13.17; Rh 5.37 -0.01 -13.17; Rh -5.38 -0.01 -13.17"}, "run_times": ["relaxations with the learned potential PET-MAD, which propose the guest's sites, 3 runs (108 to 144 atoms): 109 to 190 s each on 16 vCPUs (AMD EPYC).", "r²SCAN relaxation, 8 runs (108 to 144 atoms): 100 to 1,366 s each on 8 vCPUs (AMD EPYC, Intel Xeon).", "r²SCAN single point, with a search for lower electronic states, in the DFT code, 3 runs (108 to 144 atoms): 33 to 108 s each on one H200.", "PBEsol stresses of the perfect crystal, for its lattice, in the DFT code (1 atoms): 6 s on 16 vCPUs (AMD EPYC).", "PBEsol single point, with a search for lower electronic states, in the DFT code, 2 runs (108 atoms): 144 to 375 s each on 8 vCPUs (AMD EPYC).", "RPBE stresses of the perfect crystal, for its lattice, in the DFT code (1 atoms): 5 s on 16 vCPUs (AMD EPYC).", "RPBE single point, with a search for lower electronic states, in the DFT code, 2 runs (108 atoms): 247 to 387 s each on 8 vCPUs (AMD EPYC).", "r²SCAN single point, with a search for lower electronic states, in the DFT code, 3 runs (144 atoms): 61 to 197 s each on one H100.", "r²SCAN single point, with a search for lower electronic states, in the DFT code, 2 runs (144 atoms): 1,129 to 1,150 s each on 16 vCPUs (AMD EPYC).", "PBEsol single point, with a search for lower electronic states, in the DFT code (144 atoms): 632 s on 16 vCPUs (Intel Xeon).", "PBEsol single point, with a search for lower electronic states, in the DFT code, 2 runs (144 atoms): 31 to 54 s each on one H200.", "RPBE single point, with a search for lower electronic states, in the DFT code (144 atoms): 573 s on 16 vCPUs (Intel Xeon).", "RPBE single point, with a search for lower electronic states, in the DFT code, 2 runs (144 atoms): 31 to 49 s each on one H200.", "r²SCAN relaxation, 4 runs (144 atoms): 736 to 2,846 s each on 16 vCPUs (AMD EPYC, Intel Xeon).", "PBEsol single point, with a search for lower electronic states, in the DFT code, 2 runs (144 atoms): 45 to 64 s each on one H100.", "RPBE single point, with a search for lower electronic states, in the DFT code, 2 runs (144 atoms): 57 to 69 s each on one H100."]}